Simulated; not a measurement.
{"series": "Thermal ALD from Rh(CH2CHCH2)(CO)2 and O2 and then H2", "what_changes": "the film or its face", "about": "These values are gathered from the members' own records, and the series may have further members that aren't given here. A pair of members is compared in the methods that have both. The methods disagree on it if two put it in opposite orders, each by more than any stated margin, and it's otherwise too close to tell if one is within that margin. Signs are counted likewise. A percentage is null where the mean size is within the margin. Agreement between methods doesn't show that they're right.", "quantities": [{"quantity": "the lowest temperature at which the film grows, limited or not, in K", "methods_and_checks": ["Our own mean-field simulations of thermal ALD on one face of the film, every 25 °C from 50 to 650 °C, with rate constants from plane-wave DFT: rev-vdW-DF2's structures and vibrations, and each functional's single points. Doses are 10 Pa of the precursor for 2 s and 100 Pa of each co-reactant for 10 s. optB88-vdW is close kin to rev-vdW-DF2, and RPBE has no dispersion, which can give a molecule a false barrier to landing. The model has only the film's own surface and buries free carbon only where a quantity says so, so it can miss the decomposition that ends a real window. It assumes that by-products never return, so that an uphill cycle can run, that a dose of Si or B limits itself, and that just one layer of a compound film can react in a cycle, and mixes freely. It also assumes that H and a co-reactant's own species don't crowd the precursor's, though in DFT's layers they do. Many windows rest on that, so a note gives rev-vdW-DF2's value with shared crowding where it differs. Each cycle has its own list of steps, whose choice can change a carbon-bearing precursor's growth hundreds of times, and decide whether there is any. A full layer can jam, since a step's products need their whole size in it, which can give a false lack of growth. Growth counts as the film's where it's near its composition, the precursor doesn't go on depositing with its residues, and no one foreign solid stays favoured, with over one atom a nm² of its foreign elements on the face, through all the doses (in unlimited growth, the precursor's) of the last cycle, or of most of the last ones where they swing. One usually is after some dose, so a real film may be impure. Growth doesn't count as self-limited where a longer dose of the precursor, or of a co-reactant with Al or Zn, was found to raise the deposit steeply, to several layers. All four functionals put every checked deposition from a halide, a carbonyl or RuO4 too far uphill, by about half of its enthalpy's mean size, so a lack of growth, or etching, may be false even where they agree. This model missed our pass mark against published processes (70% of each outcome right, and temperatures within 50 K, better than guessing their median and 75% in order). So did an earlier version, whose cases guided its changes. It ran at its own doses, on flat faces, and is fitted to no case, but wasn't built blind to any. Growth counted, self-limited or not, at any temperature that the paper tried, unless one foreign solid stayed favoured. The figures are rev-vdW-DF2's. Its new cases are too few for a pass. Of 6 processes that grew the metal, it grew it in 3, but all of those are just old cases with one more dose. In 6 that grew an oxide or a nitride, it grew no metal, but nothing else either. For 7 precursors, its temperatures of decomposition were a mean 219 K from the published ones (42% of the absolute temperature; +162 K with its sign), or 120 K (23%; +40 K) if their carbon can become graphite, against 85 K for guessing their median. Many of the published ones are only upper bounds, and one is disputed. On the old cases, which are no test of the changes, it grew the metal in 19 of the 24 that did (RPBE in 4, and rev-vdW-DF2 in 2 if every adsorbate crowds every other), and wrongly in 3 of the 11 that didn't. It was off by 78 K (16%; +58 K) in 18 lowest reported temperatures of growth, against 47 K for guessing, and by 267 K (50%; +255 K) in 8 of decomposition, or 126 K (24%; +37 K) with graphite, against 86 K. Temperatures outside 50 to 650 °C count as those ends, and without graphite 9 of the 15 precursors didn't decompose below 650 °C. Most of the processes that grew the metal burn the ligands of Ru, Rh or Ir, and none confirms the model's growth from a chloride, or of a silicide or an aluminide. The model also missed our pass mark on published processes for Co, Cu, Ni, Pt, W and four nitrides, with no silicide or aluminide among them. They were listed beforehand, but the model was then changed after runs on closely related cycles, and a few weren't calculated. In rev-vdW-DF2 it grew the metal in 13 of 15 that did (7 if every adsorbate crowds every other, and 4 in RPBE), though two of those were only a Cu precursor's own decomposition. The count stayed at 13 until more of nitrogen's steps were added, which made it 14, but that came after these results had been seen, so the gain is no test. It grew the metal in just 2 of 12 more that had been set aside as poorer tests. It grew a conducting nitride in 2 of 10 that did, and only from 450 °C. Of 28 that gave an oxide, another nitride or nothing, it wrongly grew the conductor in 11 (4 with that crowding), and nothing in 14. With O₂ or O₃ as the only co-reactant, all 12 processes of Co, Cu, Ni and W really gave oxides, but it gave the metal in 7. It was off by a mean 122 K (23% of the absolute temperature; +89 K with its sign) in 11 lowest reported temperatures of growth, most of all on the nitrides, against 79 K for guessing their median. In 11 temperatures of decomposition, many only bounds and none on Cu or Ni, it was off by 264 K (51%; +264 K), or 135 K (26%; +84 K) with graphite, against 66 K. Those figures count as 650 °C the 2 that didn't grow below that, and the 7 that didn't decompose (1 with graphite)."], "members": [{"member": "Rh(100)", "note": "Perhaps lower in rev-vdW-DF2, r²SCAN+rVV10 and optB88-vdW. At 225 °C rev-vdW-DF2 favours solid C after Rh(CH2CHCH2)(CO)2, by 0.90 eV an atom; and RhO2 after O2, by 0.50 eV an atom. The model keeps such atoms on top, for another dose to remove, so a real film may be less pure, or that solid. The precursor's carbon has no sink in the model's main runs, so any that stays shuts the face, and limits the growth by assumption. A lack of deposition by the precursor alone, or a window's upper end, is therefore no sign that it's stable. In the other limit, if its carbon can also become graphite with no barrier, which may be too easy, the precursor alone first goes on depositing at 175 °C in rev-vdW-DF2. Only bare C atoms and chains become graphite, so any other fragments can jam the face, and delay that by over 100 K. RhO2 leaves as fast as its vapour pressure in the model allows at 350 to 425 °C in RPBE. That rate is an upper bound, and the pressure can be several powers of ten off, so any etching, onset or end of growth there is unsure. Near or below the simulated amounts of C* and O*, DFT's layers rebuild the face or react, so their saturation is unsure, and a real face may go on reacting.", "rev-vdW-DF2": 323.0, "r²SCAN+rVV10": 323.0, "optB88-vdW": 323.0, "RPBE": 348.0}, {"member": "Rh(111)", "note": "The cycles already deposit from 323 K in rev-vdW-DF2 (solid C), 323 K in r²SCAN+rVV10 (solid Rh2O3) and 348 K in RPBE (solid C), and only the favouring of that solid keeps this from counting. How much of it would form wasn't calculated. At 175 °C rev-vdW-DF2 favours solid C after Rh(CH2CHCH2)(CO)2, by 1.19 eV an atom; and RhO2 after O2, by 0.36 eV an atom. The model keeps such atoms on top, for another dose to remove, so a real film may be less pure, or that solid. Its outcome depends on steps whose tops weren't found. The precursor's carbon has no sink in the model's main runs, so any that stays shuts the face, and limits the growth by assumption. A lack of deposition by the precursor alone, or a window's upper end, is therefore no sign that it's stable. Only bare C atoms and chains become graphite, so any other fragments can jam the face, and delay that by over 100 K. RhO2 leaves as fast as its vapour pressure in the model allows at 350 to 400 °C in RPBE. That rate is an upper bound, and the pressure can be several powers of ten off, so any etching, onset or end of growth there is unsure.", "rev-vdW-DF2": 348.0, "r²SCAN+rVV10": 348.0, "optB88-vdW": 373.0, "RPBE": 398.0}, {"member": "Rh(211)", "note": "Perhaps lower in rev-vdW-DF2, r²SCAN+rVV10, optB88-vdW and RPBE. At 225 °C rev-vdW-DF2 favours solid C after Rh(CH2CHCH2)(CO)2, by 1.05 eV an atom; and RhO2 after O2, by 0.50 eV an atom. The model keeps such atoms on top, for another dose to remove, so a real film may be less pure, or that solid. In the model all sites are alike, and each fragment and top has the best place that was found, so on this face every site can act as the step's edge, and the terraces have no paths of their own. As the precursor lands, a ligand already lets go of much of its hold on the metal, so its binding includes that, and its first barriers aren't those of the whole molecule. Whether a search finds such a form is partly chance, and can make similar precursors' binding differ by over 2 eV. The precursor's carbon has no sink in the model's main runs, so any that stays shuts the face, and limits the growth by assumption. A lack of deposition by the precursor alone, or a window's upper end, is therefore no sign that it's stable. Only bare C atoms and chains become graphite, so any other fragments can jam the face, and delay that by over 100 K. RhO2 leaves as fast as its vapour pressure in the model allows at 350 to 425 °C in RPBE. That rate is an upper bound, and the pressure can be several powers of ten off, so any etching, onset or end of growth there is unsure. At 100 to 125 °C in r²SCAN+rVV10; 175 °C in optB88-vdW; 50 °C in RPBE the cycles don't settle, but swing, and their mean is given. Such swings need the model's uniform layer, and may not be real. Near or below the simulated amounts of O*, DFT's layers rebuild the face or react, so their saturation is unsure, and a real face may go on reacting.", "rev-vdW-DF2": 323.0, "r²SCAN+rVV10": 323.0, "optB88-vdW": 323.0, "RPBE": 323.0}], "agreement": {"margin": 25.0, "all methods but RPBE": {"on_each_member's_sign": {"agree": 3, "disagree": 0}, "on_each_pair's_order": {"agree": 0, "disagree": 0, "too_close_to_tell": 3}}, "all methods": {"on_each_member's_sign": {"agree": 3, "disagree": 0}, "on_each_pair's_order": {"agree": 0, "disagree": 0, "too_close_to_tell": 3}}, "r²SCAN+rVV10 against rev-vdW-DF2": {"on_each_member's_sign": {"agree": 3, "disagree": 0}, "on_each_pair's_order": {"agree": 0, "disagree": 0, "too_close_to_tell": 3}, "mean_difference": 0.0, "mean_absolute_difference_as_percent_of_the_mean_size": 0.0, "mean_absolute_difference_in_changes_between_members_as_percent_of_their_mean_size": null}, "optB88-vdW against rev-vdW-DF2": {"on_each_member's_sign": {"agree": 3, "disagree": 0}, "on_each_pair's_order": {"agree": 0, "disagree": 0, "too_close_to_tell": 3}, "mean_difference": 8.33, "mean_absolute_difference_as_percent_of_the_mean_size": 2.5, "mean_absolute_difference_in_changes_between_members_as_percent_of_their_mean_size": null}, "RPBE against rev-vdW-DF2": {"on_each_member's_sign": {"agree": 3, "disagree": 0}, "on_each_pair's_order": {"agree": 0, "disagree": 0, "too_close_to_tell": 3}, "mean_difference": 25.0, "mean_absolute_difference_as_percent_of_the_mean_size": 7.5, "mean_absolute_difference_in_changes_between_members_as_percent_of_their_mean_size": null}}}, {"quantity": "the lowest temperature at which the precursor by itself goes on depositing its metal, or a carbide, nitride, oxide or phosphide of it, in K", "methods_and_checks": ["Our own mean-field simulations of thermal ALD on one face of the film, every 25 °C from 50 to 650 °C, with rate constants from plane-wave DFT: rev-vdW-DF2's structures and vibrations, and each functional's single points. Doses are 10 Pa of the precursor for 2 s and 100 Pa of each co-reactant for 10 s. optB88-vdW is close kin to rev-vdW-DF2, and RPBE has no dispersion, which can give a molecule a false barrier to landing. The model has only the film's own surface and buries free carbon only where a quantity says so, so it can miss the decomposition that ends a real window. It assumes that by-products never return, so that an uphill cycle can run, that a dose of Si or B limits itself, and that just one layer of a compound film can react in a cycle, and mixes freely. It also assumes that H and a co-reactant's own species don't crowd the precursor's, though in DFT's layers they do. Many windows rest on that, so a note gives rev-vdW-DF2's value with shared crowding where it differs. Each cycle has its own list of steps, whose choice can change a carbon-bearing precursor's growth hundreds of times, and decide whether there is any. A full layer can jam, since a step's products need their whole size in it, which can give a false lack of growth. Growth counts as the film's where it's near its composition, the precursor doesn't go on depositing with its residues, and no one foreign solid stays favoured, with over one atom a nm² of its foreign elements on the face, through all the doses (in unlimited growth, the precursor's) of the last cycle, or of most of the last ones where they swing. One usually is after some dose, so a real film may be impure. Growth doesn't count as self-limited where a longer dose of the precursor, or of a co-reactant with Al or Zn, was found to raise the deposit steeply, to several layers. All four functionals put every checked deposition from a halide, a carbonyl or RuO4 too far uphill, by about half of its enthalpy's mean size, so a lack of growth, or etching, may be false even where they agree. This model missed our pass mark against published processes (70% of each outcome right, and temperatures within 50 K, better than guessing their median and 75% in order). So did an earlier version, whose cases guided its changes. It ran at its own doses, on flat faces, and is fitted to no case, but wasn't built blind to any. Growth counted, self-limited or not, at any temperature that the paper tried, unless one foreign solid stayed favoured. The figures are rev-vdW-DF2's. Its new cases are too few for a pass. Of 6 processes that grew the metal, it grew it in 3, but all of those are just old cases with one more dose. In 6 that grew an oxide or a nitride, it grew no metal, but nothing else either. For 7 precursors, its temperatures of decomposition were a mean 219 K from the published ones (42% of the absolute temperature; +162 K with its sign), or 120 K (23%; +40 K) if their carbon can become graphite, against 85 K for guessing their median. Many of the published ones are only upper bounds, and one is disputed. On the old cases, which are no test of the changes, it grew the metal in 19 of the 24 that did (RPBE in 4, and rev-vdW-DF2 in 2 if every adsorbate crowds every other), and wrongly in 3 of the 11 that didn't. It was off by 78 K (16%; +58 K) in 18 lowest reported temperatures of growth, against 47 K for guessing, and by 267 K (50%; +255 K) in 8 of decomposition, or 126 K (24%; +37 K) with graphite, against 86 K. Temperatures outside 50 to 650 °C count as those ends, and without graphite 9 of the 15 precursors didn't decompose below 650 °C. Most of the processes that grew the metal burn the ligands of Ru, Rh or Ir, and none confirms the model's growth from a chloride, or of a silicide or an aluminide. The model also missed our pass mark on published processes for Co, Cu, Ni, Pt, W and four nitrides, with no silicide or aluminide among them. They were listed beforehand, but the model was then changed after runs on closely related cycles, and a few weren't calculated. In rev-vdW-DF2 it grew the metal in 13 of 15 that did (7 if every adsorbate crowds every other, and 4 in RPBE), though two of those were only a Cu precursor's own decomposition. The count stayed at 13 until more of nitrogen's steps were added, which made it 14, but that came after these results had been seen, so the gain is no test. It grew the metal in just 2 of 12 more that had been set aside as poorer tests. It grew a conducting nitride in 2 of 10 that did, and only from 450 °C. Of 28 that gave an oxide, another nitride or nothing, it wrongly grew the conductor in 11 (4 with that crowding), and nothing in 14. With O₂ or O₃ as the only co-reactant, all 12 processes of Co, Cu, Ni and W really gave oxides, but it gave the metal in 7. It was off by a mean 122 K (23% of the absolute temperature; +89 K with its sign) in 11 lowest reported temperatures of growth, most of all on the nitrides, against 79 K for guessing their median. In 11 temperatures of decomposition, many only bounds and none on Cu or Ni, it was off by 264 K (51%; +264 K), or 135 K (26%; +84 K) with graphite, against 66 K. Those figures count as 650 °C the 2 that didn't grow below that, and the 7 that didn't decompose (1 with graphite)."], "members": [{"member": "Rh(100)", "note": "No temperature can be given in rev-vdW-DF2, r²SCAN+rVV10, optB88-vdW and RPBE. The precursor's carbon has no sink in the model's main runs, so any that stays shuts the face, and limits the growth by assumption. A lack of deposition by the precursor alone, or a window's upper end, is therefore no sign that it's stable. In the other limit, if its carbon can also become graphite with no barrier, which may be too easy, the precursor alone first goes on depositing at 175 °C in rev-vdW-DF2. Only bare C atoms and chains become graphite, so any other fragments can jam the face, and delay that by over 100 K. Near or below the simulated amounts of C* and O*, DFT's layers rebuild the face or react, so their saturation is unsure, and a real face may go on reacting."}, {"member": "Rh(111)", "note": "With shared crowding, 473 K. Its outcome depends on steps whose tops weren't found. The precursor's carbon has no sink in the model's main runs, so any that stays shuts the face, and limits the growth by assumption. A lack of deposition by the precursor alone, or a window's upper end, is therefore no sign that it's stable. Only bare C atoms and chains become graphite, so any other fragments can jam the face, and delay that by over 100 K.", "rev-vdW-DF2": 498.0, "r²SCAN+rVV10": 498.0, "optB88-vdW": 473.0, "RPBE": 473.0}, {"member": "Rh(211)", "note": "With shared crowding, 523 K. In the model all sites are alike, and each fragment and top has the best place that was found, so on this face every site can act as the step's edge, and the terraces have no paths of their own. As the precursor lands, a ligand already lets go of much of its hold on the metal, so its binding includes that, and its first barriers aren't those of the whole molecule. Whether a search finds such a form is partly chance, and can make similar precursors' binding differ by over 2 eV. The precursor's carbon has no sink in the model's main runs, so any that stays shuts the face, and limits the growth by assumption. A lack of deposition by the precursor alone, or a window's upper end, is therefore no sign that it's stable. Only bare C atoms and chains become graphite, so any other fragments can jam the face, and delay that by over 100 K. Near or below the simulated amounts of O*, DFT's layers rebuild the face or react, so their saturation is unsure, and a real face may go on reacting.", "rev-vdW-DF2": 723.0, "r²SCAN+rVV10": 748.0, "optB88-vdW": 548.0, "RPBE": 723.0}], "agreement": {"margin": 25.0, "all methods but RPBE": {"on_each_member's_sign": {"agree": 2, "disagree": 0}, "on_each_pair's_order": {"agree": 1, "disagree": 0}}, "all methods": {"on_each_member's_sign": {"agree": 2, "disagree": 0}, "on_each_pair's_order": {"agree": 1, "disagree": 0}}, "r²SCAN+rVV10 against rev-vdW-DF2": {"on_each_member's_sign": {"agree": 2, "disagree": 0}, "on_each_pair's_order": {"agree": 1, "disagree": 0}, "mean_difference": 12.5, "mean_absolute_difference_as_percent_of_the_mean_size": 2.0, "mean_absolute_difference_in_changes_between_members_as_percent_of_their_mean_size": 11.1}, "optB88-vdW against rev-vdW-DF2": {"on_each_member's_sign": {"agree": 2, "disagree": 0}, "on_each_pair's_order": {"agree": 1, "disagree": 0}, "mean_difference": -100.0, "mean_absolute_difference_as_percent_of_the_mean_size": 16.4, "mean_absolute_difference_in_changes_between_members_as_percent_of_their_mean_size": 66.7}, "RPBE against rev-vdW-DF2": {"on_each_member's_sign": {"agree": 2, "disagree": 0}, "on_each_pair's_order": {"agree": 1, "disagree": 0}, "mean_difference": -12.5, "mean_absolute_difference_as_percent_of_the_mean_size": 2.0, "mean_absolute_difference_in_changes_between_members_as_percent_of_their_mean_size": 11.1}}}, {"quantity": "the lowest temperature at which one dose of the precursor by itself leaves a C atom a nm² in broken ligands, in K", "methods_and_checks": ["Our own mean-field simulations of thermal ALD on one face of the film, every 25 °C from 50 to 650 °C, with rate constants from plane-wave DFT: rev-vdW-DF2's structures and vibrations, and each functional's single points. Doses are 10 Pa of the precursor for 2 s and 100 Pa of each co-reactant for 10 s. optB88-vdW is close kin to rev-vdW-DF2, and RPBE has no dispersion, which can give a molecule a false barrier to landing. The model has only the film's own surface and buries free carbon only where a quantity says so, so it can miss the decomposition that ends a real window. It assumes that by-products never return, so that an uphill cycle can run, that a dose of Si or B limits itself, and that just one layer of a compound film can react in a cycle, and mixes freely. It also assumes that H and a co-reactant's own species don't crowd the precursor's, though in DFT's layers they do. Many windows rest on that, so a note gives rev-vdW-DF2's value with shared crowding where it differs. Each cycle has its own list of steps, whose choice can change a carbon-bearing precursor's growth hundreds of times, and decide whether there is any. A full layer can jam, since a step's products need their whole size in it, which can give a false lack of growth. Growth counts as the film's where it's near its composition, the precursor doesn't go on depositing with its residues, and no one foreign solid stays favoured, with over one atom a nm² of its foreign elements on the face, through all the doses (in unlimited growth, the precursor's) of the last cycle, or of most of the last ones where they swing. One usually is after some dose, so a real film may be impure. Growth doesn't count as self-limited where a longer dose of the precursor, or of a co-reactant with Al or Zn, was found to raise the deposit steeply, to several layers. All four functionals put every checked deposition from a halide, a carbonyl or RuO4 too far uphill, by about half of its enthalpy's mean size, so a lack of growth, or etching, may be false even where they agree. This model missed our pass mark against published processes (70% of each outcome right, and temperatures within 50 K, better than guessing their median and 75% in order). So did an earlier version, whose cases guided its changes. It ran at its own doses, on flat faces, and is fitted to no case, but wasn't built blind to any. Growth counted, self-limited or not, at any temperature that the paper tried, unless one foreign solid stayed favoured. The figures are rev-vdW-DF2's. Its new cases are too few for a pass. Of 6 processes that grew the metal, it grew it in 3, but all of those are just old cases with one more dose. In 6 that grew an oxide or a nitride, it grew no metal, but nothing else either. For 7 precursors, its temperatures of decomposition were a mean 219 K from the published ones (42% of the absolute temperature; +162 K with its sign), or 120 K (23%; +40 K) if their carbon can become graphite, against 85 K for guessing their median. Many of the published ones are only upper bounds, and one is disputed. On the old cases, which are no test of the changes, it grew the metal in 19 of the 24 that did (RPBE in 4, and rev-vdW-DF2 in 2 if every adsorbate crowds every other), and wrongly in 3 of the 11 that didn't. It was off by 78 K (16%; +58 K) in 18 lowest reported temperatures of growth, against 47 K for guessing, and by 267 K (50%; +255 K) in 8 of decomposition, or 126 K (24%; +37 K) with graphite, against 86 K. Temperatures outside 50 to 650 °C count as those ends, and without graphite 9 of the 15 precursors didn't decompose below 650 °C. Most of the processes that grew the metal burn the ligands of Ru, Rh or Ir, and none confirms the model's growth from a chloride, or of a silicide or an aluminide. The model also missed our pass mark on published processes for Co, Cu, Ni, Pt, W and four nitrides, with no silicide or aluminide among them. They were listed beforehand, but the model was then changed after runs on closely related cycles, and a few weren't calculated. In rev-vdW-DF2 it grew the metal in 13 of 15 that did (7 if every adsorbate crowds every other, and 4 in RPBE), though two of those were only a Cu precursor's own decomposition. The count stayed at 13 until more of nitrogen's steps were added, which made it 14, but that came after these results had been seen, so the gain is no test. It grew the metal in just 2 of 12 more that had been set aside as poorer tests. It grew a conducting nitride in 2 of 10 that did, and only from 450 °C. Of 28 that gave an oxide, another nitride or nothing, it wrongly grew the conductor in 11 (4 with that crowding), and nothing in 14. With O₂ or O₃ as the only co-reactant, all 12 processes of Co, Cu, Ni and W really gave oxides, but it gave the metal in 7. It was off by a mean 122 K (23% of the absolute temperature; +89 K with its sign) in 11 lowest reported temperatures of growth, most of all on the nitrides, against 79 K for guessing their median. In 11 temperatures of decomposition, many only bounds and none on Cu or Ni, it was off by 264 K (51%; +264 K), or 135 K (26%; +84 K) with graphite, against 66 K. Those figures count as 650 °C the 2 that didn't grow below that, and the 7 that didn't decompose (1 with graphite)."], "members": [{"member": "Rh(100)", "note": "Perhaps lower in rev-vdW-DF2, r²SCAN+rVV10, optB88-vdW and RPBE. The precursor's carbon has no sink in the model's main runs, so any that stays shuts the face, and limits the growth by assumption. A lack of deposition by the precursor alone, or a window's upper end, is therefore no sign that it's stable. In the other limit, if its carbon can also become graphite with no barrier, which may be too easy, the precursor alone first goes on depositing at 175 °C in rev-vdW-DF2. Only bare C atoms and chains become graphite, so any other fragments can jam the face, and delay that by over 100 K. Near or below the simulated amounts of C* and O*, DFT's layers rebuild the face or react, so their saturation is unsure, and a real face may go on reacting.", "rev-vdW-DF2": 323.0, "r²SCAN+rVV10": 323.0, "optB88-vdW": 323.0, "RPBE": 323.0}, {"member": "Rh(111)", "note": "Perhaps lower in rev-vdW-DF2, r²SCAN+rVV10, optB88-vdW and RPBE. Its outcome depends on steps whose tops weren't found. The precursor's carbon has no sink in the model's main runs, so any that stays shuts the face, and limits the growth by assumption. A lack of deposition by the precursor alone, or a window's upper end, is therefore no sign that it's stable. Only bare C atoms and chains become graphite, so any other fragments can jam the face, and delay that by over 100 K.", "rev-vdW-DF2": 323.0, "r²SCAN+rVV10": 323.0, "optB88-vdW": 323.0, "RPBE": 323.0}, {"member": "Rh(211)", "note": "Perhaps lower in rev-vdW-DF2, r²SCAN+rVV10, optB88-vdW and RPBE. In the model all sites are alike, and each fragment and top has the best place that was found, so on this face every site can act as the step's edge, and the terraces have no paths of their own. As the precursor lands, a ligand already lets go of much of its hold on the metal, so its binding includes that, and its first barriers aren't those of the whole molecule. Whether a search finds such a form is partly chance, and can make similar precursors' binding differ by over 2 eV. The precursor's carbon has no sink in the model's main runs, so any that stays shuts the face, and limits the growth by assumption. A lack of deposition by the precursor alone, or a window's upper end, is therefore no sign that it's stable. Only bare C atoms and chains become graphite, so any other fragments can jam the face, and delay that by over 100 K. Near or below the simulated amounts of O*, DFT's layers rebuild the face or react, so their saturation is unsure, and a real face may go on reacting.", "rev-vdW-DF2": 323.0, "r²SCAN+rVV10": 323.0, "optB88-vdW": 323.0, "RPBE": 323.0}], "agreement": {"margin": 25.0, "all methods but RPBE": {"on_each_member's_sign": {"agree": 3, "disagree": 0}, "on_each_pair's_order": {"agree": 0, "disagree": 0, "too_close_to_tell": 3}}, "all methods": {"on_each_member's_sign": {"agree": 3, "disagree": 0}, "on_each_pair's_order": {"agree": 0, "disagree": 0, "too_close_to_tell": 3}}, "r²SCAN+rVV10 against rev-vdW-DF2": {"on_each_member's_sign": {"agree": 3, "disagree": 0}, "on_each_pair's_order": {"agree": 0, "disagree": 0, "too_close_to_tell": 3}, "mean_difference": 0.0, "mean_absolute_difference_as_percent_of_the_mean_size": 0.0, "mean_absolute_difference_in_changes_between_members_as_percent_of_their_mean_size": null}, "optB88-vdW against rev-vdW-DF2": {"on_each_member's_sign": {"agree": 3, "disagree": 0}, "on_each_pair's_order": {"agree": 0, "disagree": 0, "too_close_to_tell": 3}, "mean_difference": 0.0, "mean_absolute_difference_as_percent_of_the_mean_size": 0.0, "mean_absolute_difference_in_changes_between_members_as_percent_of_their_mean_size": null}, "RPBE against rev-vdW-DF2": {"on_each_member's_sign": {"agree": 3, "disagree": 0}, "on_each_pair's_order": {"agree": 0, "disagree": 0, "too_close_to_tell": 3}, "mean_difference": 0.0, "mean_absolute_difference_as_percent_of_the_mean_size": 0.0, "mean_absolute_difference_in_changes_between_members_as_percent_of_their_mean_size": null}}}, {"quantity": "the lowest temperature at which the precursor by itself goes on depositing if its carbon can also become graphite with no barrier, in K", "methods_and_checks": ["Our own mean-field simulations of thermal ALD on one face of the film, every 25 °C from 50 to 650 °C, with rate constants from plane-wave DFT: rev-vdW-DF2's structures and vibrations, and each functional's single points. Doses are 10 Pa of the precursor for 2 s and 100 Pa of each co-reactant for 10 s. optB88-vdW is close kin to rev-vdW-DF2, and RPBE has no dispersion, which can give a molecule a false barrier to landing. The model has only the film's own surface and buries free carbon only where a quantity says so, so it can miss the decomposition that ends a real window. It assumes that by-products never return, so that an uphill cycle can run, that a dose of Si or B limits itself, and that just one layer of a compound film can react in a cycle, and mixes freely. It also assumes that H and a co-reactant's own species don't crowd the precursor's, though in DFT's layers they do. Many windows rest on that, so a note gives rev-vdW-DF2's value with shared crowding where it differs. Each cycle has its own list of steps, whose choice can change a carbon-bearing precursor's growth hundreds of times, and decide whether there is any. A full layer can jam, since a step's products need their whole size in it, which can give a false lack of growth. Growth counts as the film's where it's near its composition, the precursor doesn't go on depositing with its residues, and no one foreign solid stays favoured, with over one atom a nm² of its foreign elements on the face, through all the doses (in unlimited growth, the precursor's) of the last cycle, or of most of the last ones where they swing. One usually is after some dose, so a real film may be impure. Growth doesn't count as self-limited where a longer dose of the precursor, or of a co-reactant with Al or Zn, was found to raise the deposit steeply, to several layers. All four functionals put every checked deposition from a halide, a carbonyl or RuO4 too far uphill, by about half of its enthalpy's mean size, so a lack of growth, or etching, may be false even where they agree. This model missed our pass mark against published processes (70% of each outcome right, and temperatures within 50 K, better than guessing their median and 75% in order). So did an earlier version, whose cases guided its changes. It ran at its own doses, on flat faces, and is fitted to no case, but wasn't built blind to any. Growth counted, self-limited or not, at any temperature that the paper tried, unless one foreign solid stayed favoured. The figures are rev-vdW-DF2's. Its new cases are too few for a pass. Of 6 processes that grew the metal, it grew it in 3, but all of those are just old cases with one more dose. In 6 that grew an oxide or a nitride, it grew no metal, but nothing else either. For 7 precursors, its temperatures of decomposition were a mean 219 K from the published ones (42% of the absolute temperature; +162 K with its sign), or 120 K (23%; +40 K) if their carbon can become graphite, against 85 K for guessing their median. Many of the published ones are only upper bounds, and one is disputed. On the old cases, which are no test of the changes, it grew the metal in 19 of the 24 that did (RPBE in 4, and rev-vdW-DF2 in 2 if every adsorbate crowds every other), and wrongly in 3 of the 11 that didn't. It was off by 78 K (16%; +58 K) in 18 lowest reported temperatures of growth, against 47 K for guessing, and by 267 K (50%; +255 K) in 8 of decomposition, or 126 K (24%; +37 K) with graphite, against 86 K. Temperatures outside 50 to 650 °C count as those ends, and without graphite 9 of the 15 precursors didn't decompose below 650 °C. Most of the processes that grew the metal burn the ligands of Ru, Rh or Ir, and none confirms the model's growth from a chloride, or of a silicide or an aluminide. The model also missed our pass mark on published processes for Co, Cu, Ni, Pt, W and four nitrides, with no silicide or aluminide among them. They were listed beforehand, but the model was then changed after runs on closely related cycles, and a few weren't calculated. In rev-vdW-DF2 it grew the metal in 13 of 15 that did (7 if every adsorbate crowds every other, and 4 in RPBE), though two of those were only a Cu precursor's own decomposition. The count stayed at 13 until more of nitrogen's steps were added, which made it 14, but that came after these results had been seen, so the gain is no test. It grew the metal in just 2 of 12 more that had been set aside as poorer tests. It grew a conducting nitride in 2 of 10 that did, and only from 450 °C. Of 28 that gave an oxide, another nitride or nothing, it wrongly grew the conductor in 11 (4 with that crowding), and nothing in 14. With O₂ or O₃ as the only co-reactant, all 12 processes of Co, Cu, Ni and W really gave oxides, but it gave the metal in 7. It was off by a mean 122 K (23% of the absolute temperature; +89 K with its sign) in 11 lowest reported temperatures of growth, most of all on the nitrides, against 79 K for guessing their median. In 11 temperatures of decomposition, many only bounds and none on Cu or Ni, it was off by 264 K (51%; +264 K), or 135 K (26%; +84 K) with graphite, against 66 K. Those figures count as 650 °C the 2 that didn't grow below that, and the 7 that didn't decompose (1 with graphite)."], "members": [{"member": "Rh(100)", "note": "With shared crowding, 498 K. The precursor's carbon has no sink in the model's main runs, so any that stays shuts the face, and limits the growth by assumption. A lack of deposition by the precursor alone, or a window's upper end, is therefore no sign that it's stable. In the other limit, if its carbon can also become graphite with no barrier, which may be too easy, the precursor alone first goes on depositing at 175 °C in rev-vdW-DF2. Only bare C atoms and chains become graphite, so any other fragments can jam the face, and delay that by over 100 K. Near or below the simulated amounts of C* and O*, DFT's layers rebuild the face or react, so their saturation is unsure, and a real face may go on reacting.", "rev-vdW-DF2": 448.0, "r²SCAN+rVV10": 448.0, "optB88-vdW": 448.0, "RPBE": 473.0}, {"member": "Rh(111)", "note": "Its outcome depends on steps whose tops weren't found. The precursor's carbon has no sink in the model's main runs, so any that stays shuts the face, and limits the growth by assumption. A lack of deposition by the precursor alone, or a window's upper end, is therefore no sign that it's stable. Only bare C atoms and chains become graphite, so any other fragments can jam the face, and delay that by over 100 K.", "rev-vdW-DF2": 473.0, "r²SCAN+rVV10": 498.0, "optB88-vdW": 448.0, "RPBE": 448.0}, {"member": "Rh(211)", "note": "In the model all sites are alike, and each fragment and top has the best place that was found, so on this face every site can act as the step's edge, and the terraces have no paths of their own. As the precursor lands, a ligand already lets go of much of its hold on the metal, so its binding includes that, and its first barriers aren't those of the whole molecule. Whether a search finds such a form is partly chance, and can make similar precursors' binding differ by over 2 eV. The precursor's carbon has no sink in the model's main runs, so any that stays shuts the face, and limits the growth by assumption. A lack of deposition by the precursor alone, or a window's upper end, is therefore no sign that it's stable. Only bare C atoms and chains become graphite, so any other fragments can jam the face, and delay that by over 100 K. Near or below the simulated amounts of O*, DFT's layers rebuild the face or react, so their saturation is unsure, and a real face may go on reacting.", "rev-vdW-DF2": 473.0, "r²SCAN+rVV10": 473.0, "optB88-vdW": 498.0, "RPBE": 448.0}], "agreement": {"margin": 25.0, "all methods but RPBE": {"on_each_member's_sign": {"agree": 3, "disagree": 0}, "on_each_pair's_order": {"agree": 0, "disagree": 0, "too_close_to_tell": 3}}, "all methods": {"on_each_member's_sign": {"agree": 3, "disagree": 0}, "on_each_pair's_order": {"agree": 0, "disagree": 0, "too_close_to_tell": 3}}, "r²SCAN+rVV10 against rev-vdW-DF2": {"on_each_member's_sign": {"agree": 3, "disagree": 0}, "on_each_pair's_order": {"agree": 0, "disagree": 0, "too_close_to_tell": 3}, "mean_difference": 8.33, "mean_absolute_difference_as_percent_of_the_mean_size": 1.8, "mean_absolute_difference_in_changes_between_members_as_percent_of_their_mean_size": null}, "optB88-vdW against rev-vdW-DF2": {"on_each_member's_sign": {"agree": 3, "disagree": 0}, "on_each_pair's_order": {"agree": 0, "disagree": 0, "too_close_to_tell": 3}, "mean_difference": 0.0, "mean_absolute_difference_as_percent_of_the_mean_size": 3.6, "mean_absolute_difference_in_changes_between_members_as_percent_of_their_mean_size": null}, "RPBE against rev-vdW-DF2": {"on_each_member's_sign": {"agree": 3, "disagree": 0}, "on_each_pair's_order": {"agree": 0, "disagree": 0, "too_close_to_tell": 3}, "mean_difference": -8.33, "mean_absolute_difference_as_percent_of_the_mean_size": 5.4, "mean_absolute_difference_in_changes_between_members_as_percent_of_their_mean_size": null}}}, {"quantity": "the width of the film's window of self-limited growth up to 400 °C, in K (25 for each temperature in it)", "methods_and_checks": ["Our own mean-field simulations of thermal ALD on one face of the film, every 25 °C from 50 to 650 °C, with rate constants from plane-wave DFT: rev-vdW-DF2's structures and vibrations, and each functional's single points. Doses are 10 Pa of the precursor for 2 s and 100 Pa of each co-reactant for 10 s. optB88-vdW is close kin to rev-vdW-DF2, and RPBE has no dispersion, which can give a molecule a false barrier to landing. The model has only the film's own surface and buries free carbon only where a quantity says so, so it can miss the decomposition that ends a real window. It assumes that by-products never return, so that an uphill cycle can run, that a dose of Si or B limits itself, and that just one layer of a compound film can react in a cycle, and mixes freely. It also assumes that H and a co-reactant's own species don't crowd the precursor's, though in DFT's layers they do. Many windows rest on that, so a note gives rev-vdW-DF2's value with shared crowding where it differs. Each cycle has its own list of steps, whose choice can change a carbon-bearing precursor's growth hundreds of times, and decide whether there is any. A full layer can jam, since a step's products need their whole size in it, which can give a false lack of growth. Growth counts as the film's where it's near its composition, the precursor doesn't go on depositing with its residues, and no one foreign solid stays favoured, with over one atom a nm² of its foreign elements on the face, through all the doses (in unlimited growth, the precursor's) of the last cycle, or of most of the last ones where they swing. One usually is after some dose, so a real film may be impure. Growth doesn't count as self-limited where a longer dose of the precursor, or of a co-reactant with Al or Zn, was found to raise the deposit steeply, to several layers. All four functionals put every checked deposition from a halide, a carbonyl or RuO4 too far uphill, by about half of its enthalpy's mean size, so a lack of growth, or etching, may be false even where they agree. This model missed our pass mark against published processes (70% of each outcome right, and temperatures within 50 K, better than guessing their median and 75% in order). So did an earlier version, whose cases guided its changes. It ran at its own doses, on flat faces, and is fitted to no case, but wasn't built blind to any. Growth counted, self-limited or not, at any temperature that the paper tried, unless one foreign solid stayed favoured. The figures are rev-vdW-DF2's. Its new cases are too few for a pass. Of 6 processes that grew the metal, it grew it in 3, but all of those are just old cases with one more dose. In 6 that grew an oxide or a nitride, it grew no metal, but nothing else either. For 7 precursors, its temperatures of decomposition were a mean 219 K from the published ones (42% of the absolute temperature; +162 K with its sign), or 120 K (23%; +40 K) if their carbon can become graphite, against 85 K for guessing their median. Many of the published ones are only upper bounds, and one is disputed. On the old cases, which are no test of the changes, it grew the metal in 19 of the 24 that did (RPBE in 4, and rev-vdW-DF2 in 2 if every adsorbate crowds every other), and wrongly in 3 of the 11 that didn't. It was off by 78 K (16%; +58 K) in 18 lowest reported temperatures of growth, against 47 K for guessing, and by 267 K (50%; +255 K) in 8 of decomposition, or 126 K (24%; +37 K) with graphite, against 86 K. Temperatures outside 50 to 650 °C count as those ends, and without graphite 9 of the 15 precursors didn't decompose below 650 °C. Most of the processes that grew the metal burn the ligands of Ru, Rh or Ir, and none confirms the model's growth from a chloride, or of a silicide or an aluminide. The model also missed our pass mark on published processes for Co, Cu, Ni, Pt, W and four nitrides, with no silicide or aluminide among them. They were listed beforehand, but the model was then changed after runs on closely related cycles, and a few weren't calculated. In rev-vdW-DF2 it grew the metal in 13 of 15 that did (7 if every adsorbate crowds every other, and 4 in RPBE), though two of those were only a Cu precursor's own decomposition. The count stayed at 13 until more of nitrogen's steps were added, which made it 14, but that came after these results had been seen, so the gain is no test. It grew the metal in just 2 of 12 more that had been set aside as poorer tests. It grew a conducting nitride in 2 of 10 that did, and only from 450 °C. Of 28 that gave an oxide, another nitride or nothing, it wrongly grew the conductor in 11 (4 with that crowding), and nothing in 14. With O₂ or O₃ as the only co-reactant, all 12 processes of Co, Cu, Ni and W really gave oxides, but it gave the metal in 7. It was off by a mean 122 K (23% of the absolute temperature; +89 K with its sign) in 11 lowest reported temperatures of growth, most of all on the nitrides, against 79 K for guessing their median. In 11 temperatures of decomposition, many only bounds and none on Cu or Ni, it was off by 264 K (51%; +264 K), or 135 K (26%; +84 K) with graphite, against 66 K. Those figures count as 650 °C the 2 that didn't grow below that, and the 7 that didn't decompose (1 with graphite)."], "members": [{"member": "Rh(100)", "note": "With shared crowding, 275 K. At 225 °C rev-vdW-DF2 favours solid C after Rh(CH2CHCH2)(CO)2, by 0.90 eV an atom; and RhO2 after O2, by 0.50 eV an atom. The model keeps such atoms on top, for another dose to remove, so a real film may be less pure, or that solid. The precursor's carbon has no sink in the model's main runs, so any that stays shuts the face, and limits the growth by assumption. A lack of deposition by the precursor alone, or a window's upper end, is therefore no sign that it's stable. In the other limit, if its carbon can also become graphite with no barrier, which may be too easy, the precursor alone first goes on depositing at 175 °C in rev-vdW-DF2. Only bare C atoms and chains become graphite, so any other fragments can jam the face, and delay that by over 100 K. RhO2 leaves as fast as its vapour pressure in the model allows at 350 to 425 °C in RPBE. That rate is an upper bound, and the pressure can be several powers of ten off, so any etching, onset or end of growth there is unsure. Near or below the simulated amounts of C* and O*, DFT's layers rebuild the face or react, so their saturation is unsure, and a real face may go on reacting.", "rev-vdW-DF2": 375.0, "r²SCAN+rVV10": 375.0, "optB88-vdW": 375.0, "RPBE": 350.0}, {"member": "Rh(111)", "note": "With shared crowding, 175 K. The precursor's own deposition leaves 125 K of rev-vdW-DF2's window if its carbon can also become graphite with no barrier. At 175 °C rev-vdW-DF2 favours solid C after Rh(CH2CHCH2)(CO)2, by 1.19 eV an atom; and RhO2 after O2, by 0.36 eV an atom. The model keeps such atoms on top, for another dose to remove, so a real film may be less pure, or that solid. Its outcome depends on steps whose tops weren't found. The precursor's carbon has no sink in the model's main runs, so any that stays shuts the face, and limits the growth by assumption. A lack of deposition by the precursor alone, or a window's upper end, is therefore no sign that it's stable. Only bare C atoms and chains become graphite, so any other fragments can jam the face, and delay that by over 100 K. RhO2 leaves as fast as its vapour pressure in the model allows at 350 to 400 °C in RPBE. That rate is an upper bound, and the pressure can be several powers of ten off, so any etching, onset or end of growth there is unsure.", "RPBE": 50.0}, {"member": "Rh(211)", "note": "With shared crowding, 250 K. At 225 °C rev-vdW-DF2 favours solid C after Rh(CH2CHCH2)(CO)2, by 1.05 eV an atom; and RhO2 after O2, by 0.50 eV an atom. The model keeps such atoms on top, for another dose to remove, so a real film may be less pure, or that solid. In the model all sites are alike, and each fragment and top has the best place that was found, so on this face every site can act as the step's edge, and the terraces have no paths of their own. As the precursor lands, a ligand already lets go of much of its hold on the metal, so its binding includes that, and its first barriers aren't those of the whole molecule. Whether a search finds such a form is partly chance, and can make similar precursors' binding differ by over 2 eV. The precursor's carbon has no sink in the model's main runs, so any that stays shuts the face, and limits the growth by assumption. A lack of deposition by the precursor alone, or a window's upper end, is therefore no sign that it's stable. Only bare C atoms and chains become graphite, so any other fragments can jam the face, and delay that by over 100 K. RhO2 leaves as fast as its vapour pressure in the model allows at 350 to 425 °C in RPBE. That rate is an upper bound, and the pressure can be several powers of ten off, so any etching, onset or end of growth there is unsure. At 100 to 125 °C in r²SCAN+rVV10; 175 °C in optB88-vdW; 50 °C in RPBE the cycles don't settle, but swing, and their mean is given. Such swings need the model's uniform layer, and may not be real. Near or below the simulated amounts of O*, DFT's layers rebuild the face or react, so their saturation is unsure, and a real face may go on reacting.", "rev-vdW-DF2": 375.0, "r²SCAN+rVV10": 375.0, "optB88-vdW": 300.0, "RPBE": 300.0}]}]}